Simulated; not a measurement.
{"material": "Pm-3m ThTe(100) on P4/nmm WO₃(001)", "family": "metals on semiconductors and insulators", "design": {"substrate": "WO3", "film": "ThTe", "fit": 1}, "method": "One abrupt interface between two stoichiometric slabs in vacuum, at 0 K, with the film strained to the substrate. Indices are on the axes of each space group's standard setting. Each crystal was relaxed beforehand in r²SCAN+rVV10 in VASP. The learned potential PET-MAD ranked its faces and endings, and with D3 chose the arrangement, and but for magnetic metals and some other magnets set the film's thinning and inner displacements and each slab's far face, which DFT holds as they are. r²SCAN+rVV10 in our DFT code (PAW, 480 eV, dipole correction) relaxed up to 6 Å on each side of the interface, and the same atoms of each slab alone, for up to three pairs of endings. The values are those of the pair with the highest work of separation less the cost of its two cuts, which is the potential's less what the bare slabs gain in DFT. Band edges are those of the unstrained bulk crystals in HSE06, plus any spin–orbit shift from r²SCAN in VASP, lined up by the atoms' potentials in each slab's middle, and followed to the interface along any field there.", "check_against_measurements": {"summary": "The barriers were compared with published measurements on 249 pairs, whatever face was measured and with a pair's two barriers related by its measured gap, and were 0.45 eV off for electrons and 0.53 for holes (root mean square), with the largest misses on wide gaps. Their differences between two substrates under one metal beat predicting none, though for electrons only narrowly without the gaps of over 5 eV, but those between two metals on one substrate didn't: they were 0.44 eV off against 0.38, though 70% of those measured at 0.2 eV or more had the right sign. The works were compared with those of 62 pairs, mostly from liquid drops on ceramics or glass and then raised by 28% (the median by which the solid metals' calculated surface energies exceed their liquids' measured surface tensions), and were 0.76 J/m² too high on average, most of all on nitrides, SiC and diamond, and their differences were worse than predicting none (1.04 against 0.54 J/m²). The dipole is unchecked. Where two metals' barriers were calculated to differ by 0.65 eV or more, the measured difference was typically a third of that, so a ranking of metals is the calculation's, and may not hold in real contacts. The 25 electron barriers that were calculated at 0.6 eV or less, with 1.5 eV or more for holes, were 0.5 eV too low on average. About a fifth of the library was added after this comparison: most of its magnets, ordered alloys and semimetals, every crystal of over 24 atoms, and those with Pr, Nd or a noble gas. Eleven electron barriers with those metals, seven of them Cr's, were then 0.77 eV off, or 0.43 without Cr on BN, which was 2.2 eV too low. Three more were stopped unfinished.", "properties": {"electron barrier": {"bar": "missed, with an error in a change of substrate of 0.63 eV, against a bar of 0.40 and 1.31 for predicting no change", "least_change_taken_as_resolved": "0.65 eV"}, "hole barrier": {"bar": "missed, with an error in a change of substrate of 0.80 eV, against a bar of 0.40 and 1.71 for predicting no change", "least_change_taken_as_resolved": "0.8 eV"}}, "failed": {"a barrier's change between two metals on one substrate": "an error of 0.44 eV, against a bar of 0.40 and 0.38 for predicting no change", "work of separation": "an error in a change of 1.04 J/m², against a bar of 0.45 and 0.54 for predicting no change"}}, "known_limit": "Against measurements of liquid metals on crystals with a gap, this method's works of separation did worse than predicting no change. They are those of ideal, clean faces, and can be many times the measured ones, above all on diamond, SiC and nitrides.", "warnings": ["Nothing tests how far the two crystals would react in time, or whether this interface could be grown. Other faces, endings or oxygen contents can give very different values."], "caution": "Some of these results are doubtful; see the notes after them.", "substrate": {"formula": "WO3", "space_group": "P4/nmm", "lattice_lengths_A": [5.302, 5.302, 3.92], "face": "(001)", "cells_in_the_ending": 1, "outer_planes_before_relaxing": "O, WO₄ at 2.0 Å, W at 2.3 Å (the cut goes through a plane of O₂, and leaves it partly filled, with O)", "on_the_relaxed_bare_face": "each element's outermost atom lies at a depth of 0.0 Å for O and 1.7 Å for W", "hse06_gap_eV": 1.66, "r2scan_rvv10_gap_without_spin_orbit_coupling_eV": 0.94, "spin_orbit_coupling_included": true, "bare_ionisation_energy_eV": 8.54, "bare_electron_affinity_eV": 6.88}, "film": {"formula": "ThTe", "space_group": "Pm-3m", "lattice_lengths_A": [3.852, 3.852, 3.852], "face": "(100)", "cells_in_the_ending": 1, "outer_planes_before_relaxing": "Th, Te at 1.9 Å", "on_the_relaxed_bare_face": "each element's outermost atom lies at a depth of 0.0 Å for Th and 1.9 Å for Te", "note": "The lattice lengths are the unstrained crystal's, and the bare levels the strained film's.", "bare_work_function_eV": 3.95}, "fit": "2 cells of ThTe(100) on 1 of WO₃(001), with [01-1] along [100], in 28.1 Å² and 60 atoms; the film is strained by −2.7% and −2.7% in the plane and +2.9% along its normal", "values": {"electron_barrier_eV": -1.02, "hole_barrier_eV": 2.68, "work_of_separation_J_per_m2": 4.24, "shortest_distance_across_A": 2.32, "interface_dipole_eV": -1.92}, "standard_errors": {"electron_barrier_eV": 1.02, "hole_barrier_eV": 1.02, "interface_dipole_eV": 1.02}, "definitions": {"electron_barrier_eV": "The substrate's conduction edge less the Fermi level.", "hole_barrier_eV": "The Fermi level less the substrate's valence edge.", "work_of_separation_J_per_m2": "The energy to part the interface into two relaxed slabs, with the film still strained.", "shortest_distance_across_A": "The shortest distance between an atom of the substrate and one of the film.", "interface_dipole_eV": "How far joining raises the film's levels against the substrate's, from where a common vacuum level puts them.", "standard_errors": "Rough allowances for tied endings, a field in a slab, charge in r²SCAN's bands or a semimetal's gap on the k-mesh. They aren't statistical, and leave out the method's own error."}, "search": ["the learned potential PET-MAD, with D3's dispersion, relaxed 32 placings of 2 pairs of endings, and has a work of separation of 4.09 J/m² for this one", "WO₃ ends, before relaxing and in one cell of its face, in O, WO₄ at 2.0 Å, W at 2.3 Å (the cut goes through a plane of O₂, and leaves it partly filled, with O)", "ThTe ends, before relaxing and in one cell of its face, in Th, Te at 1.9 Å"], "other_endings": [], "bonding": "shortest distance across 2.32 Å (Th–O, the film's atom first); contacts within 1.17 times their covalent radii and 0.7 Å of both atoms' shortest: Th–O 35.6 per nm² at 2.32–2.93 Å", "structure": {"cell_A": [[5.302, 0.0, 0.0], [0.0, 5.302, 0.0], [0.0, 0.0, 48.0]], "symbols": "O W O O O O W O O W O O O O W O O W O O O O W O O W O O O O W O O W O O O O W O O W O O O O W O Te Th Te Th Te Th Te Th Te Th Te Th", "substrate_atoms": 48, "positions_from_the_learned_potential_A": [[5.3, 2.65, 7.06], [0.01, 2.65, 8.75], [3.95, 1.3, 9.02], [1.35, 1.3, 9.02], [1.35, 4.01, 9.01], [3.94, 4.0, 9.01], [2.66, 0.0, 9.44], [5.3, 2.66, 11.07], [2.65, 5.3, 11.15], [0.0, 2.65, 12.82], [3.98, 1.33, 13.08], [1.33, 1.33, 13.08], [1.33, 3.98, 13.08], [3.98, 3.98, 13.08], [2.65, 0.0, 13.34], [0.0, 2.65, 14.99], [2.65, 0.0, 15.09], [0.0, 2.65, 16.74], [3.98, 1.33, 17.0], [1.33, 1.33, 17.0], [1.33, 3.98, 17.0], [3.98, 3.98, 17.0], [2.65, 0.0, 17.26], [0.0, 2.65, 18.91], [2.65, 0.0, 19.01], [0.0, 2.65, 20.66], [3.98, 1.33, 20.92], [1.33, 1.33, 20.92], [1.33, 3.98, 20.92], [3.98, 3.98, 20.92], [2.65, 0.0, 21.18], [0.0, 2.65, 22.83], [2.65, 0.0, 22.93], [0.0, 2.65, 24.58], [3.98, 1.33, 24.84], [1.33, 1.33, 24.84], [1.33, 3.98, 24.84], [3.98, 3.98, 24.84], [2.65, 5.29, 24.86], [5.3, 2.95, 26.89], [2.62, 5.15, 26.85], [5.09, 2.73, 28.62], [3.44, 1.74, 28.6], [0.76, 1.05, 28.69], [1.4, 3.8, 29.27], [4.03, 4.33, 29.31], [2.43, 0.13, 28.59], [2.37, 0.53, 30.69], [3.1, 4.96, 40.94], [3.1, 2.3, 39.17], [3.1, 4.96, 37.09], [3.09, 2.31, 35.13], [3.12, 4.95, 33.32], [2.75, 2.75, 30.88], [0.45, 2.31, 40.94], [0.45, 4.95, 39.17], [0.45, 2.31, 37.09], [0.45, 4.97, 35.13], [0.34, 2.44, 33.02], [0.11, 0.04, 30.91]], "relaxed_positions_A": [[5.3, 2.65, 7.06], [0.01, 2.65, 8.75], [3.95, 1.3, 9.02], [1.35, 1.3, 9.02], [1.35, 4.01, 9.01], [3.94, 4.0, 9.01], [2.66, 0.0, 9.44], [5.3, 2.66, 11.07], [2.65, 5.3, 11.15], [0.0, 2.65, 12.82], [3.98, 1.33, 13.08], [1.33, 1.33, 13.08], [1.33, 3.98, 13.08], [3.98, 3.98, 13.08], [2.65, 0.0, 13.34], [0.0, 2.65, 14.99], [2.65, 0.0, 15.09], [0.0, 2.65, 16.74], [3.98, 1.33, 17.0], [1.33, 1.33, 17.0], [1.33, 3.98, 17.0], [3.98, 3.98, 17.0], [2.65, 0.0, 17.26], [0.0, 2.65, 18.91], [2.65, 0.0, 19.01], [0.0, 2.65, 20.66], [3.98, 1.33, 20.92], [1.33, 1.33, 20.92], [1.33, 3.98, 20.92], [3.98, 3.98, 20.92], [2.65, 0.0, 21.18], [0.0, 2.65, 22.83], [2.65, 0.0, 22.93], [0.0, 2.65, 24.58], [3.98, 1.33, 24.84], [1.33, 1.33, 24.84], [1.33, 3.98, 24.84], [3.98, 3.98, 24.84], [2.65, 5.3, 24.9], [5.29, 2.75, 26.82], [2.61, 5.24, 26.87], [5.01, 2.68, 28.53], [3.41, 1.68, 28.88], [0.57, 0.9, 28.74], [1.26, 3.77, 29.2], [3.89, 4.14, 29.34], [2.35, 0.06, 28.65], [2.25, 0.33, 30.74], [3.63, 4.18, 41.13], [3.63, 1.52, 39.36], [3.63, 4.18, 37.28], [3.63, 1.53, 35.29], [3.65, 4.18, 33.47], [2.42, 2.72, 30.92], [0.98, 1.53, 41.13], [0.98, 4.18, 39.36], [0.98, 1.53, 37.28], [0.98, 4.19, 35.26], [0.96, 1.55, 33.51], [-0.17, 0.09, 30.85]], "largest_force_eV_per_A": 0.042}, "notes_on_the_results": {"warnings": ["Alone, the slab of WO₃ carries a field, by which its bare levels were moved 0.14 eV.", "WO₃'s bare levels, and so the dipole, are those of its partly filled plane, and may be far from a real surface's. So may the line-up, where the crystals hardly bond.", "The Fermi level has reached r²SCAN's own conduction band, whose carriers hold it back, so the barriers are less sure. The edges are read just behind the relaxed atoms.", "A negative barrier's size isn't reliable, since the edges were corrected after the charge had settled, and the k-mesh misses the band's extremum. It means that there is little or no barrier, and that the other is about the gap.", "The joined cell has rearranged, moving an atom of Th in ThTe by 1.8 Å, and another search could end elsewhere."]}, "run_times": ["structure search with the learned potential PET-MAD and D3 (60 atoms): 263 s on 16 vCPUs (AMD EPYC).", "r²SCAN+rVV10 potentials and edges of a bulk crystal in our DFT code (8 atoms): 8 s on 16 vCPUs (Intel Xeon).", "HSE06 band edges of a bulk crystal in our DFT code (8 atoms): 5 s on 16 vCPUs (AMD EPYC).", "r²SCAN+rVV10 relaxation of a slab in our DFT code, 3 runs (12 to 60 atoms): 34 to 882 s each on 16 vCPUs (AMD EPYC, Intel Xeon).", "r²SCAN+rVV10 single point of a slab in our DFT code, 3 runs (12 to 60 atoms): 23 to 153 s each on 16 vCPUs (AMD EPYC, Intel Xeon)."]}